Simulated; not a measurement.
{"formula": "BaBeBr4", "space_group": "Pnna", "property": "orbital make-up of the electronic states", "method": {"name": "r²SCAN+rVV10, with Löwdin's projections of the states", "program": "our DFT code", "known_error": "In our tests on 61 crystals, our DFT code and VASP agreed within 0.05 eV on a centre and 1 point on a share nine times in ten, but another choice of orbitals often changes a share by 10 to 60% of itself, and typically moves a centre by 0.1 eV, or by 0.3 for an early metal's d and 0.7 for a metal's p."}, "notes": ["Our DFT code projects the states on free atoms' orbitals, made orthogonal by Löwdin's method, and our own script averages over energy, so counts and shares are approximate.", "A shell's centre is the mean energy of the middle 80% of its filled states, over all its element's atoms, and its marks are the means around their 10% and 90% points. Its count includes its share of the bonds, so a formally empty shell has one too.", "Energies are from the valence-band top, and states are counted down to −17 eV. A shell may have gaps between its marks, so its centre is a mean and needn't be a level. Weight in a distant band can pull a mark far out, and the centre too.", "The shares of the highest filled and the lowest empty state are means over any states that are degenerate with them. Those within 0.3 eV can differ, since a flatter band nearby can outweigh that state.", "The rest of the states lies in shells that aren't named, such as most elements' outer s, or in no orbital, as between the atoms. Most metals' empty p shells aren't projected on, so their neighbours' counts and shares take in part of that weight.", "The empty d shell of Ba is projected on for the shares, and not for the counts.", "The d shell of Ba is wide enough to take in part of the neighbours' states, so its weight in the filled states can be too high.", "These states are calculated without spin–orbit coupling, which would split Ba 5p and Br 4p.", "The remaining notes are on the crystal's structure and ground state.", "The gap of a halide in r²SCAN+rVV10 is typically 25 to 35% too narrow, by our tests."], "structure": {"cell": {"a": 7.345, "b": 10.034, "c": 9.858}, "sites": [["Ba", "4d", 0.1753, 0.25, 0.25], ["Be", "4c", 0.25, 0, 0.6786], ["Br", "8e", 0.0144, 0.0414, 0.8121], ["Br", "8e", 0.1757, 0.6729, 0.943]], "relaxed_in": "r²SCAN+rVV10", "starting_structure": "a guess, made by putting other elements into another crystal's structure, and relaxing or resizing it with learned potentials"}, "values": {"filled_shells": {"Ba 5p": {"electrons_per_atom": 6.0, "centre_eV": -11.38, "lower_mark_eV": -11.7, "upper_mark_eV": -11.2}, "Br 4p": {"electrons_per_atom": 5.5, "centre_eV": -1.46, "lower_mark_eV": -3.2, "upper_mark_eV": -0.4}}, "shares_within_0.3_eV_of_the_valence_band_top_percent": {"Br 4p": 98, "Ba 5d": 1, "the rest": 1}, "shares_within_0.3_eV_of_the_conduction_band_bottom_percent": {"Ba 5d": 81, "Br 4p": 4, "the rest": 15}, "shares_of_the_highest_filled_state_percent": {"Br 4p": 99}, "shares_of_the_lowest_empty_state_percent": {"Ba 5d": 86, "Br 4p": 3, "the rest": 11}}, "ground_state": {"method": "r²SCAN+rVV10", "program": "our DFT code", "energy_above_hull_meV_per_atom": 0, "magnetic_order": "none"}, "notes_on_the_results": {"notes": ["The highest energy at which Ba 5p holds most of the states is −11.17 eV, and the next band begins 7.05 eV above that."]}, "run_times": {"this_property": ["Our DFT code, r²SCAN+rVV10 single point with density of states, 2 runs (24 atoms, 36 k-points, 288-point k-mesh for the density of states): 59 s to 1.8 min each on 16 vCPUs (Intel Xeon).", "Of these, the runs added for the analysis of the shells (methods run: r²SCAN+rVV10) used 29 vCPU-minutes.", "Of these, the runs added for the analysis of the band edges (methods run: r²SCAN+rVV10) used 16 vCPU-minutes.", "A calculation may also rest on runs that weren't added for it."]}}